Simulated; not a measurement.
{"property": "segregation of a dopant, solute or vacancy to a planar fault", "host": "Nb", "host_structure": "bcc", "fault": "coherent twin boundary on (1 1 2)", "guest": "La on a site of Nb", "series": ["Guests on sites of Nb at the coherent twin boundary on (1 1 2) in bcc Nb"], "definition": "A segregation energy is that of the cell with the guest at a site, less that with it at the reference, 8.8 Å from the fault's middle. A negative one means that the fault binds the guest. The crystal is mirrored across the boundary. As the clean fault relaxed, its two sides moved 0.5 Å sideways from the ideal structure's.", "method": "r²SCAN, with plane waves and PAW, in a fixed periodic cell of 156 sites, in which the faults lie 18 Å apart and the guest 9.3 Å from its images. The learned potential PET-MAD, which knows no charge, relaxed 15 starts, with the guest or its neighbours pushed off each site. r²SCAN relaxed every atom, from each ideal site, keeping each start's symmetry, with each grain's centre held sideways. The plane waves faded out smoothly about a cutoff of 330 eV, with Gaussian smearing of 0.2 eV, and energies are taken to zero width. It was relaxed on 4×4×1 k-points, and its energy is on 7×6×2 (generalised). The DFT code's search for lower electronic states ran on each final structure, on the coarser mesh, and included magnetic ones. PBEsol and RPBE repeated the main sites as single points on r²SCAN's structures, at 300 and 300 eV. The structures were scaled by 0.991 for PBEsol and 1.008 for RPBE, which brings the pure host to that functional's own volume. There is no spin–orbit coupling, and no vibration or temperature. Neighbours are listed out to 3.49 Å, or to 1.22 times the nearest one's distance if that is more.", "known_errors": "These segregation energies haven't been checked against measurements. Wider or longer cells, or denser k-meshes, moved the energies of ten substitutional solutes in nonmagnetic elemental metals by 0.005 eV (5%) on average, and at most by 0.02. Larger cells weren't tried in compounds. A search with three times the starts and no symmetry changed one of 13 cases drawn at random, none of them an interstitial, by over 0.01 eV. That was Ni in TiN, by 0.06, which can leave its site in several directions. A metal's expansion is an estimate, corrected by the finer mesh's stress and a guessed stiffness, and can differ by 0.05 Å from its relaxed structure's.", "segregation_energy_on_the_site_nearest_the_fault's_middle_eV": {"r2SCAN": -0.09, "PBEsol": -0.084, "RPBE": -0.116}, "agreement": "The methods agree on the sign. They span 0.032, or 33% of their mean size.", "sites": [{"height_ang": -0.68, "segregation_energy_eV": {"r2SCAN": -0.09, "PBEsol": -0.084, "RPBE": -0.116}, "r2SCAN": {"without_the_guest": {"neighbours_ang": "1 Nb at 2.805, 2 Nb at 2.842, 2 Nb at 2.861, 1 Nb at 2.908, 4 Nb at 3.060, 1 Nb at 3.242, 2 Nb at 3.380", "bader_charge_e": 0.01}, "neighbours_ang": "1 Nb at 2.857, 2 Nb at 2.923, 1 Nb at 2.971, 1 Nb at 2.988, 1 Nb at 3.034, 4 Nb at 3.134, 1 Nb at 3.338, 2 Nb at 3.445", "move_off_the_site_ang": 0.03, "bader_charge_e": 0.22, "segregation_on_the_coarser_mesh_eV": -0.057}}, {"height_ang": -2.06, "segregation_energy_eV": {"r2SCAN": -0.071, "PBEsol": -0.062, "RPBE": -0.071}, "r2SCAN": {"without_the_guest": {"neighbours_ang": "1 Nb at 2.805, 1 Nb at 2.829, 4 Nb at 2.844, 2 Nb at 2.861, 1 Nb at 3.287, 2 Nb at 3.299, 2 Nb at 3.380", "bader_charge_e": -0.03}, "neighbours_ang": "1 Nb at 2.866, 2 Nb at 2.918, 3 Nb at 2.932, 1 Nb at 3.006, 1 Nb at 3.019, 1 Nb at 3.351, 2 Nb at 3.380, 2 Nb at 3.402", "move_off_the_site_ang": 0.09, "bader_charge_e": 0.2, "segregation_on_the_coarser_mesh_eV": -0.045}}, {"height_ang": -3.38, "segregation_energy_eV": {"r2SCAN": 0.1}, "r2SCAN": {"without_the_guest": {"neighbours_ang": "2 Nb at 2.846, 1 Nb at 2.851, 2 Nb at 2.861, 2 Nb at 2.866, 1 Nb at 2.908, 1 Nb at 3.242, 2 Nb at 3.289, 2 Nb at 3.299, 1 Nb at 3.320", "bader_charge_e": 0.02}, "neighbours_ang": "1 Nb at 2.927, 3 Nb at 2.941, 2 Nb at 2.950, 1 Nb at 2.961, 1 Nb at 3.037, 1 Nb at 3.322, 4 Nb at 3.346, 1 Nb at 3.371", "move_off_the_site_ang": 0.03, "bader_charge_e": 0.16, "segregation_on_the_coarser_mesh_eV": 0.122}}, {"height_ang": -7.44, "segregation_energy_eV": {"r2SCAN": 0.003}, "r2SCAN": {"without_the_guest": {"neighbours_ang": "5 Nb at 2.859, 3 Nb at 2.866, 1 Nb at 3.295, 4 Nb at 3.304, 1 Nb at 3.319", "bader_charge_e": 0.0}, "neighbours_ang": "1 Nb at 2.931, 2 Nb at 2.937, 2 Nb at 2.962, 2 Nb at 2.969, 1 Nb at 2.997, 1 Nb at 3.325, 4 Nb at 3.358, 1 Nb at 3.388", "move_off_the_site_ang": 0.03, "bader_charge_e": 0.16, "segregation_on_the_coarser_mesh_eV": 0.002}}, {"height_ang": -8.78, "role": "the reference", "stands_at_eV": 0.0, "r2SCAN": {"without_the_guest": {"neighbours_ang": "8 Nb at 2.861, 6 Nb at 3.305", "bader_charge_e": 0.0}, "neighbours_ang": "6 Nb at 2.948, 2 Nb at 2.981, 2 Nb at 3.353, 4 Nb at 3.360", "move_off_the_site_ang": 0.0, "bader_charge_e": 0.15}}], "relaxation_volume_at_the_reference_from_the_cell's_pressure_r2SCAN_ang3": 8.5, "clean_fault_r2SCAN": {"energy_mJ_per_m2": 239, "expansion_along_the_normal_ang": 0.03, "volume_for_each_site_ang3": 18.06}, "perfect_crystal_r2SCAN": {"space_group": "Im-3m (229)", "unstrained_cell_to_which_the_indices_refer": {"a_ang": 3.304, "b_ang": 3.304, "c_ang": 3.304, "alpha": 90.0, "beta": 90.0, "gamma": 90.0}, "bulk_modulus_at_fixed_shape_and_sites_GPa": 174}, "structures_r2SCAN": {"about": "The atoms are those nearest the guest, in Å from it, with z along the fault's normal.", "cell_ang": [[0.0, -9.344, 0.0], [8.583, 4.672, 0.0], [0.0, 0.0, 35.13]], "at_a_height_of_-0.68_ang": ["La 0.000 0.000 0.000", "Nb -0.557 0.000 2.802", "Nb 0.840 -2.378 -1.478", "Nb 0.840 2.378 -1.478", "Nb 2.971 0.000 0.007", "Nb -2.988 0.000 -0.069", "Nb -1.101 0.000 -2.827", "Nb 1.499 -2.385 1.372", "Nb 1.499 2.385 1.372", "Nb -1.485 2.388 1.386", "Nb -1.485 -2.388 1.386", "Nb 1.810 0.000 -2.804", "Nb -2.062 2.358 -1.435", "Nb -2.062 -2.358 -1.435", "Nb 2.318 0.000 2.766", "Nb -3.418 0.000 2.731", "Nb 3.673 -2.334 -1.424", "Nb 3.673 2.334 -1.424", "Nb 0.001 4.672 -0.045", "Nb 0.371 -2.343 4.080", "Nb 0.371 2.343 4.080", "Nb -0.112 -2.342 -4.118", "Nb -0.112 2.342 -4.118", "Nb -3.950 0.000 -2.751", "Nb -4.281 2.331 1.355", "Nb -4.281 -2.331 1.355"], "at_the_reference": ["La 0.000 0.000 0.000", "Nb 0.964 -2.410 -1.397", "Nb 2.948 0.000 -0.001", "Nb -0.964 2.410 1.397", "Nb 0.964 2.410 -1.397", "Nb -2.948 0.000 0.001", "Nb -0.964 -2.410 1.397", "Nb 1.004 0.000 2.806", "Nb -1.004 0.000 -2.806", "Nb 1.911 0.000 -2.755", "Nb -1.911 0.000 2.755", "Nb 1.951 -2.363 1.379", "Nb -1.951 2.363 -1.379", "Nb 1.951 2.363 1.379", "Nb -1.951 -2.363 -1.379", "Nb -3.798 2.330 1.358", "Nb 3.798 -2.330 -1.358", "Nb -3.798 -2.330 1.358", "Nb 3.798 2.330 -1.358", "Nb 0.000 4.672 0.000", "Nb 3.833 0.000 2.717", "Nb -3.833 0.000 -2.717", "Nb 0.020 -2.340 4.087", "Nb -0.020 -2.340 -4.087", "Nb 0.020 2.340 4.087", "Nb -0.020 2.340 -4.087"]}, "run_times": ["r²SCAN relaxation of the perfect crystal, in the DFT code (1 atoms): 10 s on 8 vCPUs (AMD EPYC).", "a search of a boundary's structures on the learned potential PET-MAD (26 atoms): 52 s on 16 vCPUs (AMD EPYC).", "r²SCAN relaxation of a fault, with single points of it and of the perfect crystal, in the DFT code (26 atoms): 2,596 s on 16 vCPUs (Intel Xeon).", "a search of a guest's sites and forms on the learned potential PET-MAD (156 atoms): 37 s on 16 vCPUs (Intel Xeon).", "r²SCAN runs of the wide cell without a guest, in the DFT code, 2 runs (156 atoms): 400 to 1,792 s each on 16 vCPUs (AMD EPYC 9755, Intel Xeon).", "r²SCAN relaxation and single point of a guest at one site, in the DFT code, 5 runs (156 atoms): 1,672 to 1,903 s each on 32 vCPUs (AMD EPYC 9755).", "PBEsol search for the perfect crystal's volume, in the DFT code (1 atoms): 4 s on 8 vCPUs (AMD EPYC).", "PBEsol single points on r²SCAN's structures, in the DFT code, 3 runs (156 atoms): 973 to 1,633 s each on 16 vCPUs (Intel Xeon, Intel Xeon 6975P-C).", "RPBE search for the perfect crystal's volume, in the DFT code (1 atoms): 4 s on 8 vCPUs (AMD EPYC).", "RPBE single points on r²SCAN's structures, in the DFT code, 3 runs (156 atoms): 1,450 to 2,144 s each on 16 vCPUs (Intel Xeon)."]}